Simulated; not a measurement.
{"formula": "La5CO4", "space_group": "I4/m", "property": "orbital make-up of the electronic states", "method": {"name": "r²SCAN, with Löwdin's projections of the states", "program": "our DFT code", "known_error": "In our tests on 61 crystals, our DFT code and VASP agreed within 0.05 eV on a centre and 1 point on a share nine times in ten, but another choice of orbitals often changes a share by 10 to 60% of itself, and typically moves a centre by 0.1 eV, or by 0.3 for an early metal's d and 0.7 for a metal's p."}, "notes": ["Our DFT code projects the states on free atoms' orbitals, made orthogonal by Löwdin's method, and our own script averages over energy, so counts and shares are approximate.", "A shell's centre is the mean energy of the middle 80% of its filled states, over all its element's atoms, and its marks are the means around their 10% and 90% points. Its count includes its share of the bonds, so a formally empty shell has one too.", "What a shell has below the lowest energy that is counted, as in the 2s bands of N, O and F, is left out, so its count can be short.", "Energies are from the Fermi level, and states are counted down to −12 eV. A shell may have gaps between its marks, so its centre is a mean and needn't be a level. Weight in a distant band can pull a mark far out, and the centre too.", "Densities of states are of both spins, and are converged to about 5%, except beside narrow peaks and in dips. Those at the Fermi level are averaged over about 0.1 eV, so beside a steep edge they take in its tail.", "The rest of the states lies in shells that aren't named, such as most elements' outer s, or in no orbital, as between the atoms. Most metals' empty p shells aren't projected on, so their neighbours' counts and shares take in part of that weight.", "The d shell of La is wide enough to take in part of the neighbours' states, so its weight in the filled states and at the Fermi level can be too high.", "The f shell of La is empty in the free atom, so its count is mixed in from other states, and its weight in the filled states and at the Fermi level depends much on the projection."], "caution": "The crystal's structure or ground state is in some doubt; see the notes after the results.", "values": {"filled_shells": {"La 5d": {"electrons_per_atom": 1.7, "centre_eV": -3.07, "lower_mark_eV": -6.3, "upper_mark_eV": -0.4}, "La 4f": {"electrons_per_atom": 0.2, "centre_eV": -2.87, "lower_mark_eV": -5.5, "upper_mark_eV": -0.2}, "C 2p": {"electrons_per_atom": 3.0, "centre_eV": -1.86, "lower_mark_eV": -2.6, "upper_mark_eV": -1.2}, "O 2p": {"electrons_per_atom": 4.8, "centre_eV": -5.02, "lower_mark_eV": -5.7, "upper_mark_eV": -4.4}}, "states_at_the_fermi_level_per_eV_per_atom": 0.36, "mean_states_per_eV_per_atom_in_ranges_from_the_fermi_level": {"−1.5 to 0 eV": 0.24, "−0.3 to 0 eV": 0.31, "0 to 0.3 eV": 0.39, "0 to 1.5 eV": 0.49}, "shares_at_the_fermi_level_percent": {"La 5d": 72, "La 4f": 17, "C 2p": 5, "O 2p": 4, "the rest": 2}, "states_at_the_fermi_level_per_eV_per_atom_of_its_element": {"La 5d": 0.51, "La 4f": 0.12, "C 2p": 0.17, "O 2p": 0.038}}, "structure": {"cell": {"a": 8.257, "c": 5.234}, "sites": [["La", "2a", 0, 0, 0], ["La", "8h", 0.2004, 0.4007, 0], ["C", "2b", 0, 0, 0.5], ["O", "8h", 0.1068, 0.7015, 0]], "relaxed_in": "r²SCAN", "starting_structure": "a guess, made by putting other elements into another crystal's structure, and relaxing or resizing it with learned potentials"}, "ground_state": {"method": "r²SCAN", "program": "our DFT code", "energy_above_hull_meV_per_atom": 3, "magnetic_order": "none"}, "notes_on_the_results": {"notes": ["Within 1.5 eV of the Fermi level the density of states, per eV and atom and averaged over about 0.1 eV, is highest (0.64) at the upper end of that range. Within 1.5 eV of the Fermi level it is lowest (0.14) at −1.15 eV.", "The remaining notes are on the crystal's structure and ground state.", "Learned potentials relaxed some other structures of this formula and put them higher, and DFT didn't calculate them, so one may still be lower."]}, "run_times": {"this_property": ["Our DFT code, r²SCAN single point with density of states (10 atoms, 8×8×8 k-mesh, 15×15×15 k-mesh for the density of states): 29 s on 16 vCPUs (AMD EPYC)."]}}